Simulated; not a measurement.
{"formula": "PdIn3", "space_group": "Pnma", "property": "plasma frequency and Fermi velocity", "method": {"name": "r²SCAN", "program": "The DFT code and BoltzTraP2 26.3.1", "known_error": "In our tests on 28 metals, its plasma frequencies missed the measured ones by 13% in the median and were mostly too high, most of all in the magnets Fe and FeSn, at 1.7 and 2.6 times the measured."}, "notes": ["BoltzTraP2 interpolated the bands from 4862 irreducible k-points. The sums over the Fermi surface are at 300 K, without spin–orbit coupling. The plasma frequency is Drude's, unscreened. All electrons are taken to have one mean free path λ, which isn't calculated. Correlations that make electrons heavier are left out."], "structure": {"cell": {"a": 7.337, "b": 8.482, "c": 5.552}, "sites": [["Pd", "4c", 0.1283, 0.25, 0.0609], ["In", "4c", 0.5048, 0.25, 0.9171], ["In", "8d", 0.1746, 0.5483, 0.8575]], "relaxed_in": "r²SCAN", "starting_structure": "a guess, made by putting other elements into a known structure and scaling its cell"}, "values": {"plasma_frequency_eV": 5.51, "rms_fermi_velocity_1e5_m_per_s": 9.11, "resistivity_times_mean_free_path_1e-16_ohm_m2": 15.6, "lowest_plasma_frequency_eV": 4.97, "highest_plasma_frequency_eV": 5.85, "resistivity_times_mean_free_path_along_best_axis_1e-16_ohm_m2": 14.0, "resistivity_times_mean_free_path_along_worst_axis_1e-16_ohm_m2": 19.1}, "ground_state": {"method": "r²SCAN", "program": "dft", "energy_above_hull_meV_per_atom": 47, "magnetic_order": "none"}, "notes_on_the_results": {"notes": ["The plasma frequency is 5.85 eV along b, 5.66 along c and 4.97 along a, with a root mean square of 5.51. On their own k-mesh, these sums have 0.30 states per eV and atom at the Fermi level.", "The resistivity times λ is 14.0 × 10⁻¹⁶ Ω m² along b, 14.4 along c and 19.1 along a, with a harmonic mean of 15.6."]}, "run_times": {"this_property": ["r²SCAN single point with band energies, 16 runs (16 atoms, 144 k-points): from 12 s (bands at 54 k-points) to 3.0 min (bands at 973 k-points) on 16 vCPUs (Intel Xeon), summing to 19 min.", "BoltzTraP2, band interpolation and Boltzmann transport, 5 runs (16 atoms): from 7 s (7 bands, 54 irreducible k-points) to 33 s (8 bands, 1,824 irreducible k-points) on 4 vCPUs (AMD EPYC), summing to 71 s.", "BoltzTraP2, band interpolation and Boltzmann transport (16 atoms, 8 bands, 4,862 irreducible k-points): 1.9 min on 32 vCPUs (AMD EPYC).", "Together these used 6.2 vCPU-hours."]}}